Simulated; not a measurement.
{"formula": "Ba3InBi3", "space_group": "Pnma", "property": "Bader charges", "method": {"name": "r²SCAN+rVV10, with Bader's analysis of the density", "program": "our DFT code", "known_error": "In our tests on over 100 crystals, our DFT code's and VASP's mean charges of an element differed by 0.01 e in the median, and by about 0.3 e at most, in perchlorates, where our DFT code's match a calculation with all the electrons."}, "notes": ["Sites are numbered by element in the order of the structure's list, and are given only where an element's atoms differ by 0.05 e or more.", "A Bader charge is not an oxidation state: in a salt it's usually smaller, and in an alloy it also counts how the atoms share the space.", "Our own script averages the atoms' charges, and gives any maximum of the density on a bond between two like atoms of a non-metal or metalloid to those atoms.", "Electrons between the atoms, as in an electride, count as an atom's unless the density has a maximum there.", "The values leave out spin–orbit coupling.", "The remaining notes are on the crystal's structure and ground state.", "The ground state's band edges weren't searched for again with spin–orbit coupling, so its gap with that may be too wide. The ground state's two gaps alone don't show whether spin–orbit coupling has inverted the bands."], "caution": "The crystal's structure or ground state is in some doubt; see the notes after the results.", "values": {"mean_charges_e": {"Ba": 1.27, "In": 0.18, "Bi": -1.33}, "charges_of_unlike_sites_e": {"Bi1": -1.22, "Bi2": -1.4, "Bi3": -1.38}, "mean_basin_volumes_Å3": {"Ba": 31.4, "In": 29.2, "Bi": 53.9}}, "structure": {"cell": {"a": 14.591, "b": 5.017, "c": 15.573}, "sites": [["Ba", "4c", 0.0637, 0.25, 0.1128], ["Ba", "4c", 0.2743, 0.25, 0.2822], ["Ba", "4c", 0.3575, 0.25, 0.9931], ["In", "4c", 0.0668, 0.25, 0.7016], ["Bi", "4c", 0.0381, 0.25, 0.3494], ["Bi", "4c", 0.1074, 0.25, 0.89], ["Bi", "4c", 0.25, 0.25, 0.6152]], "relaxed_in": "r²SCAN+rVV10", "starting_structure": "a guess, made by putting other elements into another crystal's structure, and relaxing or resizing it with learned potentials"}, "ground_state": {"method": "r²SCAN+rVV10", "program": "our DFT code", "energy_above_hull_meV_per_atom": 0, "magnetic_order": "none"}, "notes_on_the_results": {"notes": ["The remaining notes are on the crystal's structure and ground state.", "The ground state's bands, in r²SCAN+rVV10, touch or overlap only slightly, and that functional can close a real gap."]}, "run_times": {"this_property": ["Our DFT code, r²SCAN+rVV10 single point with Bader charges (28 atoms, 90 k-points): 2.5 min on 16 vCPUs (Intel Xeon)."]}}